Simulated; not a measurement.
{"title": "Diffusion of B through β-Ta, as an interstitial", "series": ["B in elemental metals, between the sites", "Light impurities in β-Ta, between the sites"], "method": "Plane-wave PAW DFT in VASP 6.6.1, in a neutral periodic cell of the ideal crystal, of fixed size, with no spin–orbit coupling. The supercells have no spin, though PBEsol tested the guest's main structures for a moment. The learned potentials PET-OMat-S 1.0 and PET-MAD-S 1.6 proposed structures and shaped the optimiser's steps, and give none of the values. r²SCAN relaxed them with quicker settings: a coarse 2×2×2 k-mesh, a smearing of 0.2 eV, a cutoff of 400 eV, and softer PAW datasets, some with fewer semicore shells. Those also gave the guest's force constants, by central differences with the host held still. Its final energies are single points at 500 eV, with the recommended or harder datasets, on a 4×4×4 mesh in the coarse mesh's density (Harris's energy), extrapolated from a smearing of 0.1 eV to none. For those each structure was given any symmetry that it had within 0.1 Å, and stretched to those datasets' lattice, which was relaxed at 800 eV. r²SCAN+rVV10, PBEsol and RPBE gave single points at those structures on the coarse mesh, stretched to each one's own lattice (for r²SCAN+rVV10 only to first order, by the pressure), and take r²SCAN's correction for the mesh and its force constants. Each relaxed its own gases and elements.", "search": "Between them the potentials found 21 forms and tried 129 paths. r²SCAN's runs on those that could matter numbered 36 for single points, 2 for relaxations and 5 for searches for saddles. Each new saddle that converged was followed down to its ends. Twenty random cases were searched again, harder and from another seed but with the same potentials. They gave no path that was over 0.02 eV (1%) lower. The guest may push out a host atom that stays near, but the crystal has no other defect. In a real film, grain boundaries are often much faster than the lattice.", "definitions": "A migration barrier is the highest saddle of the lowest path found on which the guest can travel without end in those directions, over its lowest form. Directions are on the conventional cell's three axes. The diffusivity is a lone interstitial's, from harmonic transition-state theory for each hop found, summed over the crystal's network of them. It counts only the guest's own vibrations, and leaves out the host's, tunnelling, recrossing, expansion, melting and changes of phase. The theory fails where a barrier is under a few kT, and an error of 0.1 eV is 0.75 decades at 400 °C. The activation energy and D₀ are those of the tangent to ln D against 1/kT. The permeability is the interstitials' steady flux times a film's thickness, with 1 bar of each named gas on one side and no guest on the other. It assumes a dilute solution, surfaces in equilibrium with the gases, and that no compound of the guest forms, so under a reactive gas it's only a coefficient, to be scaled down to the guest's real activity. A relaxation volume is the defect's swelling of the crystal at a fixed shape: the rise in the cell's pressure times its volume, over the bulk modulus for an even scaling of the perfect crystal. A free crystal's can differ much where the crystal is anisotropic or its atoms shift under pressure, and a small one even in sign. The strain energy is roughly what the even swelling would release, and hasn't been taken off.", "known_errors": "The main method was set against measurements of B, C, N or O in metals, few of which are the metals of chips: 17 activation energies were off by 11% on average (0.16 eV, at worst 0.59, and 8 too high), and their changes between hosts by 43%, with the right sign in 26 of the 27 large ones; 14 diffusivities were off by 1.3 decades on average (at worst 2.8, and 2 too high). That missed our marks for the diffusivities. Any other quantity here is unchecked. In tests, a still finer mesh moved barriers by up to 0.04 eV (3%) in eight cases, harder datasets at 600 eV by up to 0.01 eV (1%) in six, and a self-consistent density by as much in five. The fine mesh's own correction can be 0.2 eV (about 10%), so the path that the coarse one chose may not be quite the lowest. The cell's size wasn't tested. Relaxation volumes come from the coarse mesh, and were up to 12% off for five interstitials, and probably about 20% for copper's vacancy, though one doubtful test gave 50%. A hop that seemed to lie well under the highest had only one single point, which can miss its top.", "host": {"name": "β-Ta", "structure": "σ type (the β phase)", "space_group": "P4_2/mnm (136)", "r²SCAN lattice constants, Å": [10.221, 10.221, 5.308], "r²SCAN bulk modulus, under a uniform stretch with no relaxation, GPa": 206, "supercell": "120 sites, about 14 Å or more from their images"}, "traps": "In r²SCAN, a vacancy binds this guest by 1.79 eV. Such traps lower the effective diffusivity, but not the steady permeation by interstitials.", "values": {"migration barrier in all three dimensions, eV": {"static": {"r²SCAN": 1.1, "r²SCAN+rVV10": 1.12, "PBEsol": 1.12, "RPBE": 1.01}, "with zero-point energies": {"r²SCAN": 1.07, "r²SCAN+rVV10": 1.09, "PBEsol": 1.08, "RPBE": 0.98}}, "agreement": "r²SCAN, r²SCAN+rVV10, PBEsol and RPBE put the lowest static barrier from 1.01 to 1.12 eV, a spread of 10% of r²SCAN's value.", "diffusivity in the fastest direction": {"direction, in r²SCAN at 400 °C": "within the (0 0 1) plane", "log₁₀ D, with D in m²/s": {"100 °C": {"r²SCAN": -20.4, "r²SCAN+rVV10": -20.6, "PBEsol": -20.5, "RPBE": -19.2}, "400 °C": {"r²SCAN": -13.8, "r²SCAN+rVV10": -13.9, "PBEsol": -13.8, "RPBE": -13.1}, "800 °C": {"r²SCAN": -10.7, "r²SCAN+rVV10": -10.8, "PBEsol": -10.8, "RPBE": -10.3}}, "activation energy at 400 °C, eV": {"r²SCAN": 1.09, "r²SCAN+rVV10": 1.11, "PBEsol": 1.11, "RPBE": 1.0}, "log₁₀ D₀ at 400 °C, with D₀ in m²/s": {"r²SCAN": -5.6, "r²SCAN+rVV10": -5.6, "PBEsol": -5.6, "RPBE": -5.6}}, "diffusivity in the slowest direction": {"direction, in r²SCAN at 400 °C": "along [0 0 1]", "log₁₀ D, with D in m²/s": {"100 °C": {"r²SCAN": -20.9, "r²SCAN+rVV10": -21.2, "PBEsol": -21.1, "RPBE": -19.7}, "400 °C": {"r²SCAN": -14.3, "r²SCAN+rVV10": -14.5, "PBEsol": -14.4, "RPBE": -13.7}, "800 °C": {"r²SCAN": -11.3, "r²SCAN+rVV10": -11.4, "PBEsol": -11.3, "RPBE": -10.9}}, "activation energy at 400 °C, eV": {"r²SCAN": 1.09, "r²SCAN+rVV10": 1.11, "PBEsol": 1.11, "RPBE": 1.0}, "log₁₀ D₀ at 400 °C, with D₀ in m²/s": {"r²SCAN": -6.1, "r²SCAN+rVV10": -6.1, "PBEsol": -6.1, "RPBE": -6.2}}, "log₁₀ of the permeability in the fastest direction, in atoms m⁻¹ s⁻¹": {"under B₂H₆ and H₂": {"100 °C": {"r²SCAN": 19.8, "r²SCAN+rVV10": 20.7, "PBEsol": 19.6, "RPBE": 19.9}, "400 °C": {"r²SCAN": 23.4, "r²SCAN+rVV10": 23.9, "PBEsol": 23.2, "RPBE": 23.4}, "800 °C": {"r²SCAN": 25.2, "r²SCAN+rVV10": 25.5, "PBEsol": 25.0, "RPBE": 25.1}}}}, "the lowest form, in r²SCAN": {"form": "The guest lies 1.65 Å from the nearest site, which is one of Ta.", "guest's nearest atoms' distances, Å": {"Ta": [2.1, 2.12, 2.42, 2.45, 2.45, 2.46, 2.46]}, "guest's Bader charge, e": -1.54, "guest's Bader volume, Å³": 11.4, "quanta of the guest's vibrations, meV": [52, 57, 103], "relaxation volume, Å³": 7.4, "strain energy of the fixed cell, eV": 0.02, "atoms around the guest (x y z from it, Å)": "Ta 1.35 -1.35 0.88; Ta -1.37 1.37 -0.87; Ta -1.04 1.04 1.92; Ta -0.47 -1.47 -1.90; Ta 1.47 0.47 -1.90; Ta -1.56 -1.76 0.73; Ta 1.76 1.56 0.73; Ta 2.20 -2.20 -1.91"}, "the highest saddle for travel in all three dimensions, in r²SCAN": {"on a hop in which": "the guest moves 1.58 Å", "form": "The guest lies 1.78 Å from the nearest site, which is one of Ta.", "guest's nearest atoms' distances, Å": {"Ta": [2.14, 2.14, 2.22, 2.24, 2.26]}, "guest's Bader charge, e": -1.46, "guest's Bader volume, Å³": 11.8, "quanta of the guest's vibrations across the path, meV": [66, 81], "relaxation volume, Å³": 9.5, "strain energy of the fixed cell, eV": 0.03, "atoms around the guest (x y z from it, Å)": "Ta 1.55 0.34 -1.43; Ta -1.90 0.95 0.23; Ta 0.36 -1.48 1.62; Ta -0.79 -1.73 -1.18; Ta 0.99 1.43 1.45; Ta -1.59 0.84 -2.46; Ta 0.60 3.02 -1.25; Ta 2.04 -2.34 -1.25; Ta -1.60 0.86 2.84; Ta 2.98 -0.68 1.51"}, "path": {"about": "These hops can be repeated without end, with any steps between forms that differ by under 0.35 Å, which are taken to have no barrier and aren't listed. Energies here are r²SCAN's with the quicker settings, which can be 0.1 eV or more off, over form A, which is the lowest. A form with no energy wasn't fully relaxed in DFT, and its shape may be a learned potential's.", "forms": {"A": {"energy, eV": 0.0, "form": "The guest lies 1.65 Å from the nearest site, which is one of Ta.", "guest's nearest atoms' distances, Å": {"Ta": [2.1, 2.12, 2.42, 2.45, 2.45, 2.46, 2.46]}}, "B": {"energy, eV": null, "form": "The guest lies 1.58 Å from the nearest site, which is one of Ta.", "guest's nearest atoms' distances, Å": {"Ta": [2.07, 2.09, 2.35, 2.42, 2.44, 2.53]}}, "C": {"energy, eV": null, "form": "The guest lies 1.64 Å from the nearest site, which is one of Ta.", "guest's nearest atoms' distances, Å": {"Ta": [2.07, 2.07, 2.32, 2.33, 2.51, 2.52, 2.58]}}, "D": {"energy, eV": null, "form": "The guest lies 1.82 Å from the nearest site, which is one of Ta.", "guest's nearest atoms' distances, Å": {"Ta": [2.16, 2.19, 2.19, 2.21, 2.63, 2.74, 2.74]}}}, "hops": [{"from": "A", "to": "B", "in which": "the guest moves 1.33 Å", "top, eV": 0.83}, {"from": "B", "to": "C", "in which": "the guest moves 1.58 Å", "top, eV": 1.09}, {"from": "C", "to": "D", "in which": "the guest moves 0.97 Å", "top, eV": 0.7}, {"from": "D", "to": "C", "in which": "the guest moves 0.97 Å", "top, eV": 0.7}, {"from": "C", "to": "B", "in which": "the guest moves 1.58 Å", "top, eV": 1.09}, {"from": "B", "to": "A", "in which": "the guest moves 1.33 Å", "top, eV": 0.83}]}, "run_times": ["a perfect crystal, relaxed in r²SCAN in VASP, 4 runs (1 to 30 atoms): 60 to 4,807 s each on 32 vCPUs (AMD EPYC, Intel Xeon).", "a perfect crystal, relaxed in PBEsol in VASP, 3 runs (1 to 30 atoms): 65 to 2,966 s each on 32 vCPUs (AMD EPYC, Intel Xeon).", "a perfect crystal, relaxed in RPBE in VASP, 3 runs (1 to 30 atoms): 53 to 4,966 s each on 32 vCPUs (AMD EPYC, Intel Xeon).", "a perfect crystal, relaxed in r²SCAN+rVV10 in VASP, 3 runs (1 to 30 atoms): 73 to 3,848 s each on 32 vCPUs (AMD EPYC, Intel Xeon).", "a reference gas, relaxed in r²SCAN in VASP, with its vibrations, 2 runs (2 to 8 atoms): 197 to 926 s each on 16 vCPUs (AMD EPYC).", "a reference gas, relaxed in PBEsol in VASP, with its vibrations, 2 runs (2 to 8 atoms): 195 to 347 s each on 16 vCPUs (AMD EPYC).", "a reference gas, relaxed in RPBE in VASP, with its vibrations, 2 runs (2 to 8 atoms): 90 to 338 s each on 16 vCPUs (AMD EPYC).", "a reference gas, relaxed in r²SCAN+rVV10 in VASP, with its vibrations, 2 runs (2 to 8 atoms): 550 to 2,376 s each on 16 vCPUs (AMD EPYC).", "single points in r²SCAN and r²SCAN+rVV10 in VASP, with Bader charges by critic2, and r²SCAN's levels on the fine mesh, 5 runs (120 to 121 atoms): 5,830 to 17,713 s each on 32 vCPUs (AMD EPYC, Intel Xeon).", "a PBEsol single point in VASP, on the coarse mesh, 5 runs (120 to 121 atoms): 1,244 to 1,756 s each on 16 vCPUs (AMD EPYC, Intel Xeon).", "a RPBE single point in VASP, on the coarse mesh, 5 runs (120 to 121 atoms): 1,374 to 1,957 s each on 16 vCPUs (AMD EPYC, Intel Xeon).", "a search for forms and paths with the learned potential PET-OMat-S 1.0, which only proposes structures (121 atoms): 783 s on 8 vCPUs (AMD EPYC).", "a search for forms and paths with the learned potential PET-MAD-S 1.6, which only proposes structures (121 atoms): 1,019 s on 8 vCPUs (AMD EPYC).", "the choice of the next runs, with any further paths from the learned potential PET-OMat-S 1.0, 6 runs: 2 to 4 s each on 4 vCPUs (AMD EPYC, Intel Xeon).", "a r²SCAN single point in VASP, to screen a proposed structure, 36 runs (121 atoms): 995 to 4,199 s each on 16 vCPUs (AMD EPYC, Intel Xeon).", "a r²SCAN relaxation in VASP, with the guest's force constants, 2 runs (121 atoms): 6,496 to 6,792 s each on 32 vCPUs (AMD EPYC).", "a r²SCAN search for a saddle in VASP, with the guest's force constants and a descent to its ends, 5 runs (121 atoms): 11,034 to 19,477 s each on 32 vCPUs (AMD EPYC, Intel Xeon).", "PBEsol single points in VASP, with and without spin, 2 runs (121 atoms): 3,717 to 5,568 s each on 16 vCPUs (AMD EPYC, Intel Xeon)."]}